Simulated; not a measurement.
{"series": "Selective deposition: MoF₆ [molybdenum hexafluoride] on a layer of butanal on each surface", "what_changes": "the surface", "about": "These values are gathered from the members' own records, and the series may have further members that aren't given here. A pair of members is compared in the methods that have both. The methods disagree on it if two put it in opposite orders, each by more than any stated margin, and it's otherwise too close to tell if one is within that margin. Signs are counted likewise. A percentage is null where the mean size is within the margin. Agreement between methods doesn't show that they're right.", "quantities": [{"quantity": "the whole precursor's adsorption energy on the full layer, in eV", "methods_and_checks": ["Plane-wave PAW DFT on slabs in the DFT code. Learned potentials proposed the structures, r²SCAN+rVV10 converged them, and any other method is a single point on those. Energies have no zero-point terms. Each member has the fastest of its searched reactions, by transition-state theory at 250 °C and 10 Pa, so the sort can change along the series. A product can fall back until its by-product leaves, or until a further step uses it up, which is assumed to take a second. An H atom that splits off an arriving molecule on a metal is assumed not to return. The layer is one packing in a small periodic cell, on an ideal slab, and a missing molecule repeats in every cell. A real layer has a range of gaps, and boundaries and dirt, and can spread aside to make room. A co-reactant can also change it, as by hydrolysing a silane's remaining ligands. So these numbers don't say whether a real film grows. No barrier in a layer has been checked against a measurement. Forty cases on layers were searched again, from another seed and with twice the effort. In r²SCAN+rVV10, 76 bound states moved by 0.06 eV on average (5% of the binding), and three were lower by 0.2 to 0.9 eV. 126 reactions' tops moved by 0.15 eV (13% of their mean distance from the gas's level): 12 were lower by 0.2 to 1.3 eV, and 14 higher by 0.2 to 1.0. So the fastest rate at 250 °C moved over a hundredfold on 17 of 75 faces. Both searches share their potentials and their rules for sites, and can miss the same path. These are calculated steps on ideal slabs, and no forecast of whether or where a film grows, even where the methods agree. A rule that we built on such steps called 22 of 50 published cases of selective deposition rightly (44%), where always saying “no selectivity” gets 25."], "members": [{"member": "bare TiN(100)", "note": "It binds more strongly beyond a barrier to its entry. It's held by a transfer of charge, with no bond, and so this depends on its coverage.", "r²SCAN+rVV10": -1.33, "rev-vdW-DF2": -1.09, "optB88-vdW": -1.38}, {"member": "bare W(110)", "note": "It's held by a transfer of charge, with no bond, and so this depends on its coverage.", "r²SCAN+rVV10": -1.17, "rev-vdW-DF2": -0.89, "optB88-vdW": -1.15}]}, {"quantity": "the energy of the fastest reaction's top on the full layer, from the reactants, in eV", "methods_and_checks": ["Plane-wave PAW DFT on slabs in the DFT code. Learned potentials proposed the structures, r²SCAN+rVV10 converged them, and any other method is a single point on those. Energies have no zero-point terms. Each member has the fastest of its searched reactions, by transition-state theory at 250 °C and 10 Pa, so the sort can change along the series. A product can fall back until its by-product leaves, or until a further step uses it up, which is assumed to take a second. An H atom that splits off an arriving molecule on a metal is assumed not to return. The layer is one packing in a small periodic cell, on an ideal slab, and a missing molecule repeats in every cell. A real layer has a range of gaps, and boundaries and dirt, and can spread aside to make room. A co-reactant can also change it, as by hydrolysing a silane's remaining ligands. So these numbers don't say whether a real film grows. No barrier in a layer has been checked against a measurement. Forty cases on layers were searched again, from another seed and with twice the effort. In r²SCAN+rVV10, 76 bound states moved by 0.06 eV on average (5% of the binding), and three were lower by 0.2 to 0.9 eV. 126 reactions' tops moved by 0.15 eV (13% of their mean distance from the gas's level): 12 were lower by 0.2 to 1.3 eV, and 14 higher by 0.2 to 1.0. So the fastest rate at 250 °C moved over a hundredfold on 17 of 75 faces. Both searches share their potentials and their rules for sites, and can miss the same path. These are calculated steps on ideal slabs, and no forecast of whether or where a film grows, even where the methods agree. A rule that we built on such steps called 22 of 50 published cases of selective deposition rightly (44%), where always saying “no selectivity” gets 25."], "members": [{"member": "bare TiN(100)", "note": "MoF₆ → MoF₆*, between the inhibitors. Its top is a constrained structure, and no saddle.", "r²SCAN+rVV10": -0.7, "rev-vdW-DF2": -0.29, "optB88-vdW": -0.68}, {"member": "bare W(110)", "note": "[C₄H₇O]* + MoF₆ → F* + [C₄H₇O]MoF₅*, where the inhibitor's group is in square brackets. Its top is a constrained structure, and no saddle.", "r²SCAN+rVV10": -0.82, "rev-vdW-DF2": -0.13, "optB88-vdW": -0.44}]}, {"quantity": "the whole precursor's adsorption energy on the layer with one molecule missing, in eV", "methods_and_checks": ["Plane-wave PAW DFT on slabs in the DFT code. Learned potentials proposed the structures, r²SCAN+rVV10 converged them, and any other method is a single point on those. Energies have no zero-point terms. Each member has the fastest of its searched reactions, by transition-state theory at 250 °C and 10 Pa, so the sort can change along the series. A product can fall back until its by-product leaves, or until a further step uses it up, which is assumed to take a second. An H atom that splits off an arriving molecule on a metal is assumed not to return. The layer is one packing in a small periodic cell, on an ideal slab, and a missing molecule repeats in every cell. A real layer has a range of gaps, and boundaries and dirt, and can spread aside to make room. A co-reactant can also change it, as by hydrolysing a silane's remaining ligands. So these numbers don't say whether a real film grows. No barrier in a layer has been checked against a measurement. Forty cases on layers were searched again, from another seed and with twice the effort. In r²SCAN+rVV10, 76 bound states moved by 0.06 eV on average (5% of the binding), and three were lower by 0.2 to 0.9 eV. 126 reactions' tops moved by 0.15 eV (13% of their mean distance from the gas's level): 12 were lower by 0.2 to 1.3 eV, and 14 higher by 0.2 to 1.0. So the fastest rate at 250 °C moved over a hundredfold on 17 of 75 faces. Both searches share their potentials and their rules for sites, and can miss the same path. These are calculated steps on ideal slabs, and no forecast of whether or where a film grows, even where the methods agree. A rule that we built on such steps called 22 of 50 published cases of selective deposition rightly (44%), where always saying “no selectivity” gets 25."], "members": [{"member": "bare TiN(100)", "r²SCAN+rVV10": -4.17, "rev-vdW-DF2": -2.74, "optB88-vdW": -3.26}, {"member": "bare W(110)", "r²SCAN+rVV10": -3.48, "rev-vdW-DF2": -2.55, "optB88-vdW": -2.89}]}, {"quantity": "the energy of the fastest reaction's top on the layer with one molecule missing, from the reactants, in eV", "methods_and_checks": ["Plane-wave PAW DFT on slabs in the DFT code. Learned potentials proposed the structures, r²SCAN+rVV10 converged them, and any other method is a single point on those. Energies have no zero-point terms. Each member has the fastest of its searched reactions, by transition-state theory at 250 °C and 10 Pa, so the sort can change along the series. A product can fall back until its by-product leaves, or until a further step uses it up, which is assumed to take a second. An H atom that splits off an arriving molecule on a metal is assumed not to return. The layer is one packing in a small periodic cell, on an ideal slab, and a missing molecule repeats in every cell. A real layer has a range of gaps, and boundaries and dirt, and can spread aside to make room. A co-reactant can also change it, as by hydrolysing a silane's remaining ligands. So these numbers don't say whether a real film grows. No barrier in a layer has been checked against a measurement. Forty cases on layers were searched again, from another seed and with twice the effort. In r²SCAN+rVV10, 76 bound states moved by 0.06 eV on average (5% of the binding), and three were lower by 0.2 to 0.9 eV. 126 reactions' tops moved by 0.15 eV (13% of their mean distance from the gas's level): 12 were lower by 0.2 to 1.3 eV, and 14 higher by 0.2 to 1.0. So the fastest rate at 250 °C moved over a hundredfold on 17 of 75 faces. Both searches share their potentials and their rules for sites, and can miss the same path. These are calculated steps on ideal slabs, and no forecast of whether or where a film grows, even where the methods agree. A rule that we built on such steps called 22 of 50 published cases of selective deposition rightly (44%), where always saying “no selectivity” gets 25."], "members": [{"member": "bare TiN(100)", "note": "MoF₆ → MoF₆*, between the inhibitors. Its top is a constrained structure, and no saddle.", "r²SCAN+rVV10": -1.36, "rev-vdW-DF2": -0.96, "optB88-vdW": -1.3}, {"member": "bare W(110)", "note": "MoF₆ → MoF₅* + F*.", "r²SCAN+rVV10": -3.47, "rev-vdW-DF2": -2.54, "optB88-vdW": -2.89}]}]}